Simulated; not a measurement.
{"series": "Adsorption of the secondary amines on Si(111), with one H on each top Si atom", "what_changes": "the alkyl groups", "about": "These values are gathered from the members' own records, and the series may have further members that aren't given here. A pair of members is compared in the methods that have both. The methods disagree on it if two put it in opposite orders, each by more than any stated margin, and it's otherwise too close to tell if one is within that margin. Signs are counted likewise. A percentage is null where the mean size is within the margin. Agreement between methods doesn't show that they're right.", "quantities": [{"quantity": "adsorption energy, in eV", "methods_and_checks": ["Plane-wave PAW DFT, with one adsorbate in a periodic slab's cell. A learned potential proposed the poses, r²SCAN+rVV10 relaxed the best, and the other functionals took its lowest structure, which they relaxed again on metals and left as it was elsewhere, so another form may be lower in them. Each value is for the lowest structure found in which the adsorbate stays whole, counted from the clean slab and the free adsorbate, and is negative for binding. A member that reacted in every start, or in effect in its lowest structure, is missing. Reactions weren't searched for and no barrier was calculated, so a member with no remark on a lower product may be only metastable too. Members can also differ in their cell, as each one's coverage shows, and unlike surfaces in their slab's thickness and in how fully they're ended."], "members": [{"member": "HNMe2", "note": "0.9 per nm²; no bond to the surface; its class is unchecked against measurements", "r²SCAN+rVV10": -0.27, "rev-vdW-DF2": -0.27, "RPBE-D3": -0.25, "HSE06-D3": -0.31, "ωB97M-V": -0.33}, {"member": "HNEtMe", "note": "0.9 per nm²; no bond to the surface; its class is unchecked against measurements", "r²SCAN+rVV10": -0.27, "rev-vdW-DF2": -0.28, "RPBE-D3": -0.26, "HSE06-D3": -0.33, "ωB97M-V": -0.34}, {"member": "HNEt2", "note": "0.9 per nm²; no bond to the surface; its class is unchecked against measurements", "r²SCAN+rVV10": -0.32, "rev-vdW-DF2": -0.33, "RPBE-D3": -0.33, "HSE06-D3": -0.4, "ωB97M-V": -0.39}], "agreement": {"margin": 0.05, "all methods": {"on_each_member's_sign": {"agree": 3, "disagree": 0}, "on_each_pair's_order": {"agree": 0, "disagree": 0, "too_close_to_tell": 3}}, "rev-vdW-DF2 against r²SCAN+rVV10": {"on_each_member's_sign": {"agree": 3, "disagree": 0}, "on_each_pair's_order": {"agree": 0, "disagree": 0, "too_close_to_tell": 3}, "mean_difference": -0.00667, "mean_absolute_difference_as_percent_of_the_mean_size": 2.3, "mean_absolute_difference_in_changes_between_members_as_percent_of_their_mean_size": null}, "RPBE-D3 against r²SCAN+rVV10": {"on_each_member's_sign": {"agree": 3, "disagree": 0}, "on_each_pair's_order": {"agree": 0, "disagree": 0, "too_close_to_tell": 3}, "mean_difference": 0.00667, "mean_absolute_difference_as_percent_of_the_mean_size": 4.7, "mean_absolute_difference_in_changes_between_members_as_percent_of_their_mean_size": null}, "HSE06-D3 against r²SCAN+rVV10": {"on_each_member's_sign": {"agree": 3, "disagree": 0}, "on_each_pair's_order": {"agree": 0, "disagree": 0, "too_close_to_tell": 3}, "mean_difference": -0.06, "mean_absolute_difference_as_percent_of_the_mean_size": 20.9, "mean_absolute_difference_in_changes_between_members_as_percent_of_their_mean_size": null}, "ωB97M-V against r²SCAN+rVV10": {"on_each_member's_sign": {"agree": 3, "disagree": 0}, "on_each_pair's_order": {"agree": 0, "disagree": 0, "too_close_to_tell": 3}, "mean_difference": -0.0667, "mean_absolute_difference_as_percent_of_the_mean_size": 23.3, "mean_absolute_difference_in_changes_between_members_as_percent_of_their_mean_size": null}}}]}